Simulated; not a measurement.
{"material": "P6₃/mmc Hf(10-11) on F-43m ZnSe(110)", "family": "metals on semiconductors and insulators", "design": {"substrate": "ZnSe", "film": "Hf", "fit": 1}, "method": "One abrupt interface between two stoichiometric slabs in vacuum, at 0 K, with the film strained to the substrate. Indices are on the axes of each space group's standard setting. Each crystal was relaxed beforehand in r²SCAN+rVV10 in VASP. The learned potential PET-MAD ranked its faces and endings, and with D3 chose the arrangement, and but for magnetic metals and some other magnets set the film's thinning and inner displacements and each slab's far face, which DFT holds as they are. r²SCAN+rVV10 in our DFT code (PAW, 480 eV, dipole correction) relaxed up to 6 Å on each side of the interface, and the same atoms of each slab alone, for up to three pairs of endings. The values are those of the pair with the highest work of separation less the cost of its two cuts, which is the potential's less what the bare slabs gain in DFT. Band edges are those of the unstrained bulk crystals in HSE06, plus any spin–orbit shift from r²SCAN in VASP, lined up by the atoms' potentials in each slab's middle, and followed to the interface along any field there.", "check_against_measurements": {"summary": "The barriers were compared with published measurements on 249 pairs, whatever face was measured and with a pair's two barriers related by its measured gap, and were 0.45 eV off for electrons and 0.53 for holes (root mean square), with the largest misses on wide gaps. Their differences between two substrates under one metal beat predicting none, though for electrons only narrowly without the gaps of over 5 eV, but those between two metals on one substrate didn't: they were 0.44 eV off against 0.38, though 70% of those measured at 0.2 eV or more had the right sign. The works were compared with those of 62 pairs, mostly from liquid drops on ceramics or glass and then raised by 28% (the median by which the solid metals' calculated surface energies exceed their liquids' measured surface tensions), and were 0.76 J/m² too high on average, most of all on nitrides, SiC and diamond, and their differences were worse than predicting none (1.04 against 0.54 J/m²). The dipole is unchecked. Where two metals' barriers were calculated to differ by 0.65 eV or more, the measured difference was typically a third of that, so a ranking of metals is the calculation's, and may not hold in real contacts. The 25 electron barriers that were calculated at 0.6 eV or less, with 1.5 eV or more for holes, were 0.5 eV too low on average. About a fifth of the library was added after this comparison: most of its magnets, ordered alloys and semimetals, every crystal of over 24 atoms, and those with Pr, Nd or a noble gas. Eleven electron barriers with those metals, seven of them Cr's, were then 0.77 eV off, or 0.43 without Cr on BN, which was 2.2 eV too low. Three more were stopped unfinished.", "properties": {"electron barrier": {"bar": "missed, with an error in a change of substrate of 0.63 eV, against a bar of 0.40 and 1.31 for predicting no change", "least_change_taken_as_resolved": "0.65 eV"}, "hole barrier": {"bar": "missed, with an error in a change of substrate of 0.80 eV, against a bar of 0.40 and 1.71 for predicting no change", "least_change_taken_as_resolved": "0.8 eV"}}, "failed": {"a barrier's change between two metals on one substrate": "an error of 0.44 eV, against a bar of 0.40 and 0.38 for predicting no change", "work of separation": "an error in a change of 1.04 J/m², against a bar of 0.45 and 0.54 for predicting no change"}}, "known_limit": "Against measurements of liquid metals on crystals with a gap, this method's works of separation did worse than predicting no change. They are those of ideal, clean faces, and can be many times the measured ones, above all on diamond, SiC and nitrides. Our DFT code often warns that a k-mesh, which is shifted off Γ, lacks the crystal's symmetry. For 107 bulk crystals with that warning, the HSE06 gaps were within 0.1 eV of VASP's. Its effect on the slabs is untested.", "warnings": ["Nothing tests how far the two crystals would react in time, or whether this interface could be grown. Other faces, endings or oxygen contents can give very different values."], "caution": "Some of these results are doubtful; see the notes after them.", "substrate": {"formula": "ZnSe", "space_group": "F-43m", "lattice_lengths_A": [5.645, 5.645, 5.645], "face": "(110)", "cells_in_the_ending": 1, "outer_planes_before_relaxing": "ZnSe, ZnSe at 2.0 Å", "on_the_relaxed_bare_face": "each element's outermost atom lies at a depth of 0.0 Å for Se and 0.6 Å for Zn", "hse06_gap_eV": 2.34, "r2scan_rvv10_gap_without_spin_orbit_coupling_eV": 1.87, "spin_orbit_coupling_included": true, "bare_ionisation_energy_eV": 6.18, "bare_electron_affinity_eV": 3.84}, "film": {"formula": "Hf", "space_group": "P6_3/mmc", "lattice_lengths_A": [3.183, 3.183, 5.022], "face": "(10-11)", "cells_in_the_ending": 1, "outer_planes_before_relaxing": "Hf, Hf at 0.4 Å, Hf at 2.4 Å, Hf at 2.8 Å", "note": "The lattice lengths are the unstrained crystal's, and the bare levels the strained film's.", "bare_work_function_eV": 4.05}, "fit": "5 cells of Hf(10-11) on 4 of ZnSe(110), with [4-51-3] along [1-1-1], in 90.1 Å² and 130 atoms; the film is strained by +0.3% and −1.5% in the plane and +0.4% along its normal", "values": {"electron_barrier_eV": 0.23, "hole_barrier_eV": 2.11, "work_of_separation_J_per_m2": 2.14, "shortest_distance_across_A": 2.69, "interface_dipole_eV": -0.01}, "standard_errors": {"electron_barrier_eV": 0.2, "hole_barrier_eV": 0.2, "interface_dipole_eV": 0.2}, "definitions": {"electron_barrier_eV": "The substrate's conduction edge less the Fermi level.", "hole_barrier_eV": "The Fermi level less the substrate's valence edge.", "work_of_separation_J_per_m2": "The energy to part the interface into two relaxed slabs, with the film still strained.", "shortest_distance_across_A": "The shortest distance between an atom of the substrate and one of the film.", "interface_dipole_eV": "How far joining raises the film's levels against the substrate's, from where a common vacuum level puts them.", "standard_errors": "Rough allowances for tied endings, a field in a slab, charge in r²SCAN's bands or a semimetal's gap on the k-mesh. They aren't statistical, and leave out the method's own error."}, "search": ["the learned potential PET-MAD, with D3's dispersion, relaxed 32 placings, and has a work of separation of 2.33 J/m² for this one", "ZnSe ends, before relaxing and in one cell of its face, in ZnSe, ZnSe at 2.0 Å", "Hf ends, before relaxing and in one cell of its face, in Hf, Hf at 0.4 Å, Hf at 2.4 Å, Hf at 2.8 Å"], "other_endings": [], "bonding": "shortest distance across 2.69 Å (Hf–Se, the film's atom first); contacts within 1.17 times their covalent radii and 0.7 Å of both atoms' shortest: Hf–Se 15.5 per nm² at 2.69–3.23 Å, Hf–Zn 13.3 per nm² at 2.74–2.95 Å", "structure": {"cell_A": [[7.983, 5.645, 0.0], [-7.983, 5.645, 0.0], [0.0, 0.0, 44.8]], "symbols": "Zn Se Zn Se Zn Se Zn Se Zn Se Zn Se Zn Se Zn Se Zn Se Zn Se Zn Se Zn Se Zn Se Zn Se Zn Se Zn Se Zn Se Zn Se Zn Se Zn Se Zn Se Zn Se Zn Se Zn Se Zn Se Zn Se Zn Se Zn Se Zn Se Zn Se Zn Se Zn Se Zn Se Zn Se Zn Se Zn Se Zn Se Zn Se Zn Se Zn Se Hf Hf Hf Hf Hf Hf Hf Hf Hf Hf Hf Hf Hf Hf Hf Hf Hf Hf Hf Hf Hf Hf Hf Hf Hf Hf Hf Hf Hf Hf Hf Hf Hf Hf Hf Hf Hf Hf Hf Hf Hf Hf Hf Hf Hf Hf Hf Hf Hf Hf", "substrate_atoms": 80, "positions_from_the_learned_potential_A": [[-2.0, 8.88, 7.9], [-0.0, 10.0, 7.27], [-3.99, 5.63, 9.34], [-2.0, 7.05, 9.44], [-1.99, 8.48, 11.44], [3.99, 4.25, 11.4], [-3.99, 5.64, 13.41], [-2.0, 7.06, 13.41], [-2.0, 8.47, 15.4], [3.99, 4.23, 15.4], [-3.99, 5.64, 17.4], [-2.0, 7.06, 17.4], [-2.0, 8.47, 19.4], [3.99, 4.23, 19.4], [-3.96, 5.64, 21.36], [-1.99, 7.08, 21.45], [-1.9, 8.44, 23.48], [4.05, 4.18, 23.21], [-4.31, 5.46, 25.53], [-1.67, 7.5, 25.81], [1.99, 3.24, 7.9], [3.99, 4.36, 7.27], [0.0, 11.28, 9.34], [-5.99, 7.05, 9.44], [2.0, 2.83, 11.44], [0.0, 4.25, 11.4], [0.0, 0.0, 13.41], [2.0, 1.41, 13.41], [2.0, 2.82, 15.4], [0.0, 4.23, 15.4], [0.0, 0.0, 17.4], [2.0, 1.41, 17.4], [2.0, 2.82, 19.4], [0.0, 4.23, 19.4], [7.95, 5.64, 21.35], [-5.99, 6.98, 21.33], [2.0, 2.89, 23.13], [-0.04, 4.18, 23.2], [0.23, 11.12, 25.52], [1.95, 1.8, 25.38], [1.99, 8.88, 7.9], [-3.99, 4.36, 7.27], [0.0, 5.63, 9.34], [2.0, 7.05, 9.44], [2.0, 8.48, 11.44], [0.0, 9.9, 11.4], [0.0, 5.64, 13.41], [2.0, 7.06, 13.41], [2.0, 8.47, 15.4], [-0.0, 9.88, 15.4], [0.0, 5.64, 17.4], [2.0, 7.06, 17.4], [2.0, 8.47, 19.4], [-0.0, 9.88, 19.4], [0.0, 5.73, 21.29], [2.0, 7.1, 21.47], [2.0, 8.47, 23.48], [0.03, 9.94, 23.4], [0.3, 4.63, 25.49], [2.0, 7.51, 25.84], [-2.0, 3.24, 7.9], [-0.0, 4.36, 7.27], [3.99, 5.63, 9.34], [5.99, 7.05, 9.44], [-1.99, 2.83, 11.44], [-3.99, 4.25, 11.4], [3.99, 5.64, 13.41], [5.99, 7.06, 13.41], [-2.0, 2.82, 15.4], [-3.99, 4.23, 15.4], [3.99, 5.64, 17.4], [5.99, 7.06, 17.4], [-2.0, 2.82, 19.4], [-3.99, 4.23, 19.4], [3.99, 5.72, 21.3], [-2.0, 1.44, 21.45], [-2.07, 2.8, 23.47], [-4.02, 4.3, 23.41], [3.67, 4.64, 25.5], [-2.3, 1.86, 25.8], [1.98, 6.72, 37.53], [1.97, 9.82, 37.16], [3.58, 7.96, 35.27], [-4.42, 5.36, 34.79], [1.97, 9.23, 32.77], [3.57, 6.62, 32.37], [-4.42, 4.86, 30.32], [1.98, 7.91, 29.91], [3.57, 6.12, 27.82], [-4.38, 3.47, 27.48], [5.17, 6.72, 37.53], [-2.82, 4.18, 37.16], [-1.21, 2.31, 35.27], [-1.22, 5.36, 34.79], [-2.82, 3.58, 32.77], [-1.22, 0.98, 32.37], [-1.19, 4.88, 30.35], [-2.82, 2.26, 29.96], [6.74, 6.06, 27.92], [-1.25, 3.51, 27.65], [0.38, 1.08, 37.53], [0.38, 4.18, 37.16], [1.98, 2.31, 35.27], [1.97, 5.36, 34.79], [0.37, 3.58, 32.77], [-6.01, 6.62, 32.37], [1.97, 4.87, 30.28], [0.4, 2.22, 29.86], [-6.01, 6.04, 27.79], [1.98, 3.5, 27.55], [-1.22, 6.72, 37.53], [-1.22, 9.82, 37.16], [0.38, 7.96, 35.27], [0.37, 11.0, 34.79], [-1.22, 9.23, 32.77], [0.37, 6.62, 32.37], [0.37, 10.5, 30.31], [-1.21, 7.91, 29.95], [0.38, 6.12, 27.81], [0.38, 9.11, 27.46], [-4.41, 6.72, 37.53], [3.57, 4.18, 37.16], [-2.81, 7.96, 35.27], [5.16, 5.36, 34.79], [3.57, 3.58, 32.77], [-2.82, 6.62, 32.37], [5.12, 4.88, 30.35], [-4.42, 7.86, 29.86], [-2.79, 6.07, 27.91], [-2.77, 9.15, 27.65]], "relaxed_positions_A": [[-2.0, 8.88, 7.9], [-0.0, 10.0, 7.27], [-3.99, 5.63, 9.34], [-2.0, 7.05, 9.44], [-1.99, 8.48, 11.44], [3.99, 4.25, 11.4], [-3.99, 5.64, 13.41], [-2.0, 7.06, 13.41], [-2.0, 8.47, 15.4], [3.99, 4.23, 15.4], [-3.99, 5.64, 17.4], [-2.0, 7.06, 17.4], [-2.0, 8.47, 19.4], [3.99, 4.23, 19.4], [-3.95, 5.63, 21.39], [-1.99, 7.09, 21.44], [-1.92, 8.42, 23.53], [4.04, 4.18, 23.22], [-4.27, 5.48, 25.56], [-1.63, 7.46, 25.81], [1.99, 3.24, 7.9], [3.99, 4.36, 7.27], [0.0, 11.28, 9.34], [-5.99, 7.05, 9.44], [2.0, 2.83, 11.44], [0.0, 4.25, 11.4], [0.0, 0.0, 13.41], [2.0, 1.41, 13.41], [2.0, 2.82, 15.4], [0.0, 4.23, 15.4], [0.0, 0.0, 17.4], [2.0, 1.41, 17.4], [2.0, 2.82, 19.4], [0.0, 4.23, 19.4], [7.94, 5.63, 21.4], [-5.99, 6.96, 21.29], [2.0, 2.85, 23.11], [-0.03, 4.19, 23.2], [0.2, 11.13, 25.55], [1.94, 1.77, 25.32], [1.99, 8.88, 7.9], [-3.99, 4.36, 7.27], [0.0, 5.63, 9.34], [2.0, 7.05, 9.44], [2.0, 8.48, 11.44], [0.0, 9.9, 11.4], [0.0, 5.64, 13.41], [2.0, 7.06, 13.41], [2.0, 8.47, 15.4], [0.0, 9.88, 15.4], [0.0, 5.64, 17.4], [2.0, 7.06, 17.4], [2.0, 8.47, 19.4], [0.0, 9.88, 19.4], [-0.0, 5.73, 21.32], [2.0, 7.11, 21.45], [2.0, 8.49, 23.5], [0.01, 9.93, 23.42], [0.41, 4.62, 25.49], [2.01, 7.51, 25.82], [-2.0, 3.24, 7.9], [-0.0, 4.36, 7.27], [3.99, 5.63, 9.34], [5.99, 7.05, 9.44], [-1.99, 2.83, 11.44], [-3.99, 4.25, 11.4], [3.99, 5.64, 13.41], [5.99, 7.06, 13.41], [-2.0, 2.82, 15.4], [-3.99, 4.23, 15.4], [3.99, 5.64, 17.4], [5.99, 7.06, 17.4], [-2.0, 2.82, 19.4], [-3.99, 4.23, 19.4], [4.0, 5.72, 21.33], [-2.0, 1.45, 21.44], [-2.06, 2.8, 23.51], [-4.0, 4.3, 23.42], [3.56, 4.63, 25.5], [-2.32, 1.81, 25.78], [1.98, 6.72, 37.54], [1.97, 9.82, 37.17], [3.58, 7.96, 35.28], [-4.42, 5.36, 34.8], [1.97, 9.23, 32.78], [3.57, 6.62, 32.38], [-4.42, 4.85, 30.32], [1.97, 7.91, 29.95], [3.59, 6.09, 27.82], [-4.45, 3.5, 27.53], [5.17, 6.72, 37.54], [-2.82, 4.18, 37.17], [-1.21, 2.31, 35.28], [-1.22, 5.36, 34.8], [-2.82, 3.58, 32.78], [-1.22, 0.98, 32.38], [-1.19, 4.87, 30.36], [-2.82, 2.29, 29.97], [6.76, 6.04, 27.94], [-1.29, 3.48, 27.63], [0.38, 1.08, 37.54], [0.38, 4.18, 37.17], [1.98, 2.31, 35.28], [1.97, 5.36, 34.8], [0.37, 3.58, 32.78], [-6.01, 6.62, 32.38], [1.97, 4.85, 30.32], [0.39, 2.26, 29.92], [-6.0, 6.05, 27.8], [1.97, 3.47, 27.56], [-1.22, 6.72, 37.54], [-1.22, 9.82, 37.17], [0.38, 7.96, 35.28], [0.37, 11.0, 34.8], [-1.22, 9.23, 32.78], [0.37, 6.62, 32.38], [0.38, 10.5, 30.32], [-1.22, 7.93, 29.96], [0.35, 6.1, 27.8], [0.43, 9.14, 27.52], [-4.41, 6.72, 37.54], [3.57, 4.18, 37.17], [-2.81, 7.96, 35.28], [5.16, 5.36, 34.8], [3.57, 3.58, 32.78], [-2.82, 6.62, 32.38], [5.13, 4.87, 30.36], [-4.43, 7.91, 29.92], [-2.82, 6.04, 27.94], [-2.74, 9.12, 27.63]], "largest_force_eV_per_A": 0.078}, "notes_on_the_results": {"warnings": ["The Fermi level has reached r²SCAN's own conduction band, whose carriers hold it back, so the barriers are less sure. The edges are read just behind the relaxed atoms.", "The crystals have begun to react or mix, and the values include that. These atoms have lost at least half of their shortest bonds to their own crystal, and are bonded to the other: 3 Se of ZnSe (from Zn to Hf) and 2 Zn of ZnSe (from Se to Hf)."]}, "run_times": ["structure search with the learned potential PET-MAD and D3 (130 atoms): 223 s on 16 vCPUs (AMD EPYC).", "r²SCAN+rVV10 potentials and edges of a bulk crystal in our DFT code (2 atoms): 5 s on 16 vCPUs (Intel Xeon).", "HSE06 band edges of a bulk crystal in our DFT code (2 atoms): 6 s on 16 vCPUs (AMD EPYC).", "r²SCAN+rVV10 relaxation of a slab in our DFT code, 3 runs (50 to 130 atoms): 52 to 401 s each on 16 vCPUs (AMD EPYC, Intel Xeon).", "r²SCAN+rVV10 single point of a slab in our DFT code, 3 runs (50 to 130 atoms): 62 to 571 s each on 16 vCPUs (AMD EPYC, Intel Xeon)."]}